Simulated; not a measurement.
{"formula": "RaSe3", "space_group": "P-42_1m", "property": "Bader charges", "method": {"name": "r²SCAN+rVV10, with Bader's analysis of the density", "program": "our DFT code", "known_error": "In our tests on over 100 crystals, our DFT code's and VASP's mean charges of an element differed by 0.01 e in the median, and by about 0.3 e at most, in perchlorates, where our DFT code's match a calculation with all the electrons."}, "notes": ["Sites are numbered by element in the order of the structure's list, and are given only where an element's atoms differ by 0.05 e or more.", "A Bader charge is not an oxidation state: in a salt it's usually smaller, and in an alloy it also counts how the atoms share the space.", "Our own script averages the atoms' charges, and gives any maximum of the density on a bond between two like atoms of a non-metal or metalloid to those atoms.", "The values leave out spin–orbit coupling.", "The remaining notes are on the crystal's structure and ground state.", "Nearly all the compounds of Ra from which the hull is built are copies of like elements' compounds, so a missing competing phase is likelier than usual.", "The gap in r²SCAN+rVV10 is typically 20 to 30% too narrow, by our tests."], "values": {"mean_charges_e": {"Ra": 1.49, "Se": -0.5}, "charges_of_unlike_sites_e": {"Se1": -0.16, "Se2": -0.66}, "mean_basin_volumes_Å3": {"Ra": 29.9, "Se": 29.9}}, "structure": {"cell": {"a": 7.417, "c": 4.347}, "sites": [["Ra", "2a", 0, 0, 0], ["Se", "2c", 0, 0.5, 0.1805], ["Se", "4e", 0.1885, 0.6885, 0.4856]], "relaxed_in": "r²SCAN+rVV10", "starting_structure": "a guess, made by putting other elements into another crystal's structure, with its cell estimated from like compounds, by learned potentials and a fit to DFT's volumes"}, "ground_state": {"method": "r²SCAN+rVV10", "program": "our DFT code", "energy_above_hull_meV_per_atom": 0, "magnetic_order": "none"}, "run_times": {"this_property": ["Our DFT code, r²SCAN+rVV10 single point with Bader charges (8 atoms, 160 k-points): 50 s on 4 vCPUs (Intel Xeon)."]}}